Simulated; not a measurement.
{"material": "Cmcm HfTe₅(021) on Cmc2₁ Ge₂ON₂(100)", "family": "metals on semiconductors and insulators", "design": {"substrate": "Ge2ON2", "film": "HfTe5", "fit": 1}, "method": "One abrupt interface between two stoichiometric slabs in vacuum, at 0 K, with the film strained to the substrate. Indices are on the axes of each space group's standard setting. Each crystal was relaxed beforehand in r²SCAN+rVV10 in VASP. The learned potential PET-MAD ranked its faces and endings, and with D3 chose the arrangement, and but for magnetic metals and some other magnets set the film's thinning and inner displacements and each slab's far face, which DFT holds as they are. r²SCAN+rVV10 in our DFT code (PAW, 480 eV, dipole correction) relaxed up to 6 Å on each side of the interface, and the same atoms of each slab alone, for up to three pairs of endings. The values are those of the pair with the highest work of separation less the cost of its two cuts, which is the potential's less what the bare slabs gain in DFT. Band edges are those of the unstrained bulk crystals in HSE06, plus any spin–orbit shift from r²SCAN in VASP, lined up by the atoms' potentials in each slab's middle, and followed to the interface along any field there.", "check_against_measurements": {"summary": "The barriers were compared with published measurements on 249 pairs, whatever face was measured and with a pair's two barriers related by its measured gap, and were 0.45 eV off for electrons and 0.53 for holes (root mean square), with the largest misses on wide gaps. Their differences between two substrates under one metal beat predicting none, though for electrons only narrowly without the gaps of over 5 eV, but those between two metals on one substrate didn't: they were 0.44 eV off against 0.38, though 70% of those measured at 0.2 eV or more had the right sign. The works were compared with those of 62 pairs, mostly from liquid drops on ceramics or glass and then raised by 28% (the median by which the solid metals' calculated surface energies exceed their liquids' measured surface tensions), and were 0.76 J/m² too high on average, most of all on nitrides, SiC and diamond, and their differences were worse than predicting none (1.04 against 0.54 J/m²). The dipole is unchecked. Where two metals' barriers were calculated to differ by 0.65 eV or more, the measured difference was typically a third of that, so a ranking of metals is the calculation's, and may not hold in real contacts. The 25 electron barriers that were calculated at 0.6 eV or less, with 1.5 eV or more for holes, were 0.5 eV too low on average. About a fifth of the library was added after this comparison: most of its magnets, ordered alloys and semimetals, every crystal of over 24 atoms, and those with Pr, Nd or a noble gas. Eleven electron barriers with those metals, seven of them Cr's, were then 0.77 eV off, or 0.43 without Cr on BN, which was 2.2 eV too low. Three more were stopped unfinished.", "properties": {"electron barrier": {"bar": "missed, with an error in a change of substrate of 0.63 eV, against a bar of 0.40 and 1.31 for predicting no change", "least_change_taken_as_resolved": "0.65 eV"}, "hole barrier": {"bar": "missed, with an error in a change of substrate of 0.80 eV, against a bar of 0.40 and 1.71 for predicting no change", "least_change_taken_as_resolved": "0.8 eV"}}, "failed": {"a barrier's change between two metals on one substrate": "an error of 0.44 eV, against a bar of 0.40 and 0.38 for predicting no change", "work of separation": "an error in a change of 1.04 J/m², against a bar of 0.45 and 0.54 for predicting no change"}}, "known_limit": "Against measurements of liquid metals on crystals with a gap, this method's works of separation did worse than predicting no change. They are those of ideal, clean faces, and can be many times the measured ones, above all on diamond, SiC and nitrides.", "warnings": ["Nothing tests how far the two crystals would react in time, or whether this interface could be grown. Other faces, endings or oxygen contents can give very different values."], "caution": "Some of these results are doubtful; see the notes after them.", "substrate": {"formula": "Ge2ON2", "space_group": "Cmc2_1", "lattice_lengths_A": [9.301, 5.747, 5.109], "face": "(100)", "cells_in_the_ending": 1, "outer_planes_before_relaxing": "O, Ge₂N₂ at 1.8 Å, Ge₂N₂ at 2.9 Å (the cut goes through a plane of O₂, and leaves it partly filled, with O)", "on_the_relaxed_bare_face": "each element's outermost atom lies at a depth of 0.0 Å for O, 1.5 Å for Ge and 2.0 Å for N", "hse06_gap_eV": 4.46, "r2scan_rvv10_gap_without_spin_orbit_coupling_eV": 3.38, "spin_orbit_coupling_included": true, "bare_ionisation_energy_eV": 10.54, "bare_electron_affinity_eV": 6.09}, "film": {"formula": "HfTe5", "space_group": "Cmcm", "lattice_lengths_A": [3.994, 14.745, 13.71], "face": "(021)", "cells_in_the_ending": 1, "outer_planes_before_relaxing": "Te, Te at 1.4 Å, HfTe at 1.9 Å, Te₂ at 2.7 Å", "on_the_relaxed_bare_face": "each element's outermost atom lies at a depth of 0.0 Å for Te and 2.0 Å for Hf", "note": "The lattice lengths are the unstrained crystal's, and the bare levels the strained film's.", "bare_work_function_eV": 4.62}, "fit": "2 cells of HfTe₅(021) on 4 of Ge₂ON₂(100), with [100] along [01-1], in 117.4 Å² and 208 atoms; the film is strained by −1.8% and −3.8% in the plane and +3.1% along its normal", "values": {"electron_barrier_eV": 1.58, "hole_barrier_eV": 2.88, "work_of_separation_J_per_m2": 1.23, "shortest_distance_across_A": 2.05, "interface_dipole_eV": -3.05}, "standard_errors": {}, "definitions": {"electron_barrier_eV": "The substrate's conduction edge less the Fermi level.", "hole_barrier_eV": "The Fermi level less the substrate's valence edge.", "work_of_separation_J_per_m2": "The energy to part the interface into two relaxed slabs, with the film still strained.", "shortest_distance_across_A": "The shortest distance between an atom of the substrate and one of the film.", "interface_dipole_eV": "How far joining raises the film's levels against the substrate's, from where a common vacuum level puts them."}, "search": ["the learned potential PET-MAD, with D3's dispersion, relaxed 32 placings of 2 pairs of endings, and has a work of separation of 0.94 J/m² for this one", "Ge₂ON₂ ends, before relaxing and in one cell of its face, in O, Ge₂N₂ at 1.8 Å, Ge₂N₂ at 2.9 Å (the cut goes through a plane of O₂, and leaves it partly filled, with O)", "HfTe₅ ends, before relaxing and in one cell of its face, in Te, Te at 1.4 Å, HfTe at 1.9 Å, Te₂ at 2.7 Å"], "other_endings": ["in the same DFT with HfTe₅ ending in Te₂, Te at 0.6 Å, Te at 2.0 Å, HfTe at 2.5 Å, which ranks 0.34 J/m² behind: electron barrier 0.96 eV, hole barrier 3.50 eV, dipole −2.46 eV and work of separation 0.89 J/m², with a bare work function of 4.58 eV for HfTe₅ and Te–O nearest across (its joined cell's furthest atom, of Te, moved 2.51 Å; less sure, for states deep in a bare slab's gap, a rearranged joined cell and the start of a reaction or of mixing)"], "bonding": "shortest distance across 2.05 Å (Te–O, the film's atom first); contacts within 1.17 times their covalent radii and 0.7 Å of both atoms' shortest: Te–O 2.6 per nm² at 2.05–2.39 Å, Hf–O 1.7 per nm² at 2.09–2.43 Å, Te–Ge 3.4 per nm² at 2.56–2.81 Å", "structure": {"cell_A": [[5.109, 5.747, 0.0], [-10.218, 11.494, 0.0], [0.0, 0.0, 44.8]], "symbols": "O Ge Ge N N N N Ge Ge O O Ge Ge N N N N Ge Ge O O Ge Ge N N N N Ge Ge O O Ge Ge N N N N Ge Ge O O Ge Ge N N N N Ge Ge O O Ge Ge N N N N Ge Ge O O Ge Ge N N N N Ge Ge O O Ge Ge N N N N Ge Ge O O Ge Ge N N N N Ge Ge O O Ge Ge N N N N Ge Ge O O Ge Ge N N N N Ge Ge O O Ge Ge N N N N Ge Ge O O Ge Ge N N N N Ge Ge O O Ge Ge N N N N Ge Ge O O Ge Ge N N N N Ge Ge O O Ge Ge N N N N Ge Ge O Te Te Te Te Te Hf Te Te Hf Te Te Te Te Te Te Te Te Hf Te Te Hf Te Te Te Te Te Te Te Te Hf Te Te Hf Te Te Te Te Te Te Te Te Hf Te Te Hf Te Te Te", "substrate_atoms": 160, "positions_from_the_learned_potential_A": [[-4.67, 10.11, 6.64], [-5.03, 10.54, 8.18], [-2.57, 6.53, 8.79], [-1.72, 10.75, 8.73], [-4.32, 6.51, 8.73], [-4.34, 9.43, 9.57], [-1.73, 7.93, 9.44], [-2.55, 9.53, 9.81], [-5.05, 7.79, 9.82], [-4.71, 7.2, 11.43], [-2.1, 10.02, 11.44], [-5.09, 7.73, 13.06], [-2.54, 9.51, 13.06], [-1.78, 7.87, 13.35], [-4.33, 9.37, 13.35], [-4.33, 6.49, 14.18], [-1.78, 10.75, 14.18], [-2.54, 6.64, 14.47], [-5.09, 10.6, 14.47], [-4.65, 10.07, 16.09], [-2.09, 7.17, 16.09], [-5.09, 10.6, 17.72], [-2.54, 6.64, 17.72], [-1.78, 10.75, 18.0], [-4.33, 6.49, 18.0], [-4.33, 9.37, 18.84], [-1.78, 7.87, 18.84], [-2.54, 9.51, 19.12], [-5.09, 7.73, 19.12], [-4.69, 7.26, 20.79], [-2.14, 10.04, 20.77], [-5.1, 7.81, 22.4], [-2.55, 9.5, 22.38], [-1.75, 7.88, 22.67], [-4.3, 9.38, 22.82], [-4.28, 6.53, 23.49], [-1.75, 10.77, 23.48], [-2.46, 6.67, 23.87], [-5.12, 10.63, 23.92], [-2.16, 7.12, 25.49], [-4.67, 15.86, 6.64], [-5.03, 16.29, 8.18], [-2.57, 12.28, 8.79], [-6.83, 10.75, 8.73], [-4.32, 12.25, 8.73], [-4.34, 15.18, 9.57], [-6.83, 7.93, 9.44], [-7.66, 9.53, 9.81], [-5.05, 13.53, 9.82], [-4.71, 12.94, 11.43], [-7.2, 10.02, 11.44], [-5.09, 13.47, 13.06], [-7.65, 9.51, 13.06], [-6.89, 7.87, 13.35], [-4.33, 15.11, 13.35], [-4.33, 12.24, 14.18], [-6.89, 10.75, 14.18], [-2.54, 12.39, 14.47], [-5.09, 16.35, 14.47], [-4.65, 15.82, 16.09], [-2.09, 12.91, 16.09], [-5.09, 16.35, 17.72], [-2.54, 12.39, 17.72], [-6.89, 10.75, 18.0], [-4.33, 12.24, 18.0], [-4.33, 15.11, 18.84], [-6.89, 7.87, 18.84], [-7.65, 9.51, 19.12], [-5.09, 13.47, 19.12], [-4.7, 12.99, 20.79], [-7.22, 9.99, 20.75], [-5.08, 13.49, 22.42], [-7.64, 9.53, 22.38], [-6.87, 7.9, 22.78], [-4.3, 15.11, 22.79], [-4.32, 12.24, 23.55], [-6.82, 10.82, 23.35], [-2.55, 12.43, 23.9], [-5.05, 16.45, 23.83], [-2.24, 12.68, 25.6], [0.44, 4.37, 6.64], [0.08, 4.79, 8.18], [-7.68, 12.28, 8.79], [3.39, 5.01, 8.73], [-9.43, 12.25, 8.73], [0.77, 3.69, 9.57], [-6.83, 13.68, 9.44], [2.55, 3.78, 9.81], [0.06, 2.04, 9.82], [0.4, 1.45, 11.43], [3.01, 4.27, 11.44], [0.02, 1.98, 13.06], [2.57, 3.77, 13.06], [-6.89, 13.62, 13.35], [0.78, 3.62, 13.35], [-9.44, 12.24, 14.18], [3.33, 5.0, 14.18], [-7.65, 12.39, 14.47], [0.02, 4.85, 14.47], [0.46, 4.33, 16.09], [-7.2, 12.91, 16.09], [0.02, 4.85, 17.72], [-7.65, 12.39, 17.72], [3.33, 5.0, 18.0], [-9.44, 12.24, 18.0], [0.78, 3.62, 18.84], [-6.89, 13.62, 18.84], [2.57, 3.77, 19.12], [0.02, 1.98, 19.12], [0.34, 1.37, 20.71], [3.12, 4.27, 20.73], [0.06, 2.03, 22.29], [2.62, 3.82, 22.34], [-6.84, 13.71, 22.83], [0.77, 3.73, 22.36], [-9.37, 12.27, 23.29], [3.37, 5.07, 23.5], [-7.64, 12.39, 23.81], [0.08, 4.82, 23.7], [-7.6, 12.29, 25.57], [0.44, 10.11, 6.64], [0.08, 10.54, 8.18], [2.54, 6.53, 8.79], [-1.72, 5.01, 8.73], [0.79, 6.51, 8.73], [0.77, 9.43, 9.57], [-1.73, 2.19, 9.44], [-2.55, 3.78, 9.81], [0.06, 7.79, 9.82], [0.4, 7.2, 11.43], [-2.1, 4.27, 11.44], [0.02, 7.73, 13.06], [-2.54, 3.77, 13.06], [-1.78, 2.13, 13.35], [0.78, 9.37, 13.35], [0.78, 6.49, 14.18], [-1.78, 5.0, 14.18], [2.57, 6.64, 14.47], [0.02, 10.6, 14.47], [0.46, 10.07, 16.09], [3.02, 7.17, 16.09], [0.02, 10.6, 17.72], [2.57, 6.64, 17.72], [-1.78, 5.0, 18.0], [0.78, 6.49, 18.0], [0.78, 9.37, 18.84], [-1.78, 2.13, 18.84], [-2.54, 3.77, 19.12], [0.02, 7.73, 19.12], [0.47, 7.24, 20.77], [-2.16, 4.28, 20.77], [0.03, 7.69, 22.39], [-2.46, 3.78, 22.41], [-1.7, 2.19, 22.85], [0.86, 9.31, 22.8], [0.82, 6.51, 23.57], [-1.72, 5.04, 23.48], [2.62, 6.67, 23.91], [-0.01, 10.74, 23.34], [2.79, 6.98, 25.73], [-6.88, 10.51, 38.16], [-6.6, 7.7, 37.72], [-4.93, 16.51, 37.74], [-2.82, 4.49, 36.24], [-0.13, 2.1, 35.85], [-8.1, 11.61, 35.66], [-4.62, 6.09, 34.88], [-2.76, 14.57, 34.86], [0.74, 9.04, 34.07], [2.95, 7.08, 33.93], [-4.58, 16.2, 33.49], [-2.28, 4.01, 32.11], [-5.79, 7.1, 31.66], [-2.91, 7.08, 31.5], [-6.47, 10.31, 30.93], [2.8, 7.0, 29.42], [-4.37, 15.73, 29.63], [-7.02, 8.07, 29.09], [1.13, 8.72, 28.0], [-4.29, 8.29, 28.01], [-1.1, 2.5, 27.11], [0.83, 1.43, 29.31], [-5.8, 10.14, 26.6], [-9.44, 11.29, 26.3], [-4.32, 13.39, 38.16], [-4.05, 10.58, 37.72], [-7.49, 13.63, 37.74], [-0.27, 7.36, 36.24], [2.43, 4.97, 35.85], [-5.55, 14.48, 35.66], [-2.07, 8.96, 34.88], [-5.31, 11.7, 34.86], [-1.82, 6.17, 34.07], [0.4, 4.21, 33.93], [-7.13, 13.32, 33.49], [0.28, 6.88, 32.11], [-3.23, 9.98, 31.66], [-0.36, 9.96, 31.5], [-3.74, 12.97, 31.18], [-0.03, 4.43, 29.2], [-6.46, 12.88, 29.57], [-4.19, 11.07, 28.91], [-1.44, 5.73, 27.04], [-1.52, 11.08, 28.28], [1.47, 5.93, 27.16], [-6.47, 15.44, 27.54], [-3.7, 13.33, 26.91], [1.19, 3.47, 25.59]], "relaxed_positions_A": [[-4.67, 10.11, 6.64], [-5.03, 10.54, 8.18], [-2.57, 6.53, 8.79], [-1.72, 10.75, 8.73], [-4.32, 6.51, 8.73], [-4.34, 9.43, 9.57], [-1.73, 7.93, 9.44], [-2.55, 9.53, 9.81], [-5.05, 7.79, 9.82], [-4.71, 7.2, 11.43], [-2.1, 10.02, 11.44], [-5.09, 7.73, 13.06], [-2.54, 9.51, 13.06], [-1.78, 7.87, 13.35], [-4.33, 9.37, 13.35], [-4.33, 6.49, 14.18], [-1.78, 10.75, 14.18], [-2.54, 6.64, 14.47], [-5.09, 10.6, 14.47], [-4.65, 10.07, 16.09], [-2.09, 7.17, 16.09], [-5.09, 10.6, 17.72], [-2.54, 6.64, 17.72], [-1.78, 10.75, 18.0], [-4.33, 6.49, 18.0], [-4.33, 9.37, 18.84], [-1.78, 7.87, 18.84], [-2.54, 9.51, 19.12], [-5.09, 7.73, 19.12], [-4.62, 7.27, 20.76], [-2.16, 10.06, 20.75], [-5.07, 7.69, 22.41], [-2.49, 9.53, 22.4], [-1.74, 7.86, 22.59], [-4.26, 9.3, 22.84], [-4.27, 6.43, 23.46], [-1.7, 10.74, 23.51], [-2.5, 6.68, 23.78], [-5.07, 10.58, 23.87], [-2.19, 7.34, 25.36], [-4.67, 15.86, 6.64], [-5.03, 16.29, 8.18], [-2.57, 12.28, 8.79], [-6.83, 10.75, 8.73], [-4.32, 12.25, 8.73], [-4.34, 15.18, 9.57], [-6.83, 7.93, 9.44], [-7.66, 9.53, 9.81], [-5.05, 13.53, 9.82], [-4.71, 12.94, 11.43], [-7.2, 10.02, 11.44], [-5.09, 13.47, 13.06], [-7.65, 9.51, 13.06], [-6.89, 7.87, 13.35], [-4.33, 15.11, 13.35], [-4.33, 12.24, 14.18], [-6.89, 10.75, 14.18], [-2.54, 12.39, 14.47], [-5.09, 16.35, 14.47], [-4.65, 15.82, 16.09], [-2.09, 12.91, 16.09], [-5.09, 16.35, 17.72], [-2.54, 12.39, 17.72], [-6.89, 10.75, 18.0], [-4.33, 12.24, 18.0], [-4.33, 15.11, 18.84], [-6.89, 7.87, 18.84], [-7.65, 9.51, 19.12], [-5.09, 13.47, 19.12], [-4.7, 12.97, 20.77], [-7.22, 10.01, 20.74], [-5.04, 13.45, 22.44], [-7.6, 9.48, 22.36], [-6.85, 7.84, 22.69], [-4.28, 15.09, 22.75], [-4.26, 12.19, 23.54], [-6.79, 10.79, 23.32], [-2.46, 12.38, 23.92], [-5.02, 16.4, 23.81], [-2.08, 12.77, 25.54], [0.44, 4.37, 6.64], [0.08, 4.79, 8.18], [-7.68, 12.28, 8.79], [3.39, 5.01, 8.73], [-9.43, 12.25, 8.73], [0.77, 3.69, 9.57], [-6.83, 13.68, 9.44], [2.55, 3.78, 9.81], [0.06, 2.04, 9.82], [0.4, 1.45, 11.43], [3.01, 4.27, 11.44], [0.02, 1.98, 13.06], [2.57, 3.77, 13.06], [-6.89, 13.62, 13.35], [0.78, 3.62, 13.35], [-9.44, 12.24, 14.18], [3.33, 5.0, 14.18], [-7.65, 12.39, 14.47], [0.02, 4.85, 14.47], [0.46, 4.33, 16.09], [-7.2, 12.91, 16.09], [0.02, 4.85, 17.72], [-7.65, 12.39, 17.72], [3.33, 5.0, 18.0], [-9.44, 12.24, 18.0], [0.78, 3.62, 18.84], [-6.89, 13.62, 18.84], [2.57, 3.77, 19.12], [0.02, 1.98, 19.12], [0.38, 1.37, 20.7], [3.14, 4.24, 20.73], [0.06, 2.01, 22.29], [2.65, 3.79, 22.36], [-6.8, 13.7, 22.86], [0.81, 3.69, 22.38], [-9.35, 12.22, 23.24], [3.37, 5.05, 23.52], [-7.63, 12.35, 23.77], [0.08, 4.82, 23.65], [-7.65, 12.27, 25.54], [0.44, 10.11, 6.64], [0.08, 10.54, 8.18], [2.54, 6.53, 8.79], [-1.72, 5.01, 8.73], [0.79, 6.51, 8.73], [0.77, 9.43, 9.57], [-1.73, 2.19, 9.44], [-2.55, 3.78, 9.81], [0.06, 7.79, 9.82], [0.4, 7.2, 11.43], [-2.1, 4.27, 11.44], [0.02, 7.73, 13.06], [-2.54, 3.77, 13.06], [-1.78, 2.13, 13.35], [0.78, 9.37, 13.35], [0.78, 6.49, 14.18], [-1.78, 5.0, 14.18], [2.57, 6.64, 14.47], [0.02, 10.6, 14.47], [0.46, 10.07, 16.09], [3.02, 7.17, 16.09], [0.02, 10.6, 17.72], [2.57, 6.64, 17.72], [-1.78, 5.0, 18.0], [0.78, 6.49, 18.0], [0.78, 9.37, 18.84], [-1.78, 2.13, 18.84], [-2.54, 3.77, 19.12], [0.02, 7.73, 19.12], [0.5, 7.2, 20.74], [-2.07, 4.26, 20.75], [0.05, 7.73, 22.36], [-2.52, 3.79, 22.38], [-1.69, 2.2, 22.8], [0.81, 9.36, 22.68], [0.82, 6.5, 23.51], [-1.73, 5.02, 23.5], [2.62, 6.69, 23.85], [0.07, 10.56, 23.9], [2.69, 7.14, 25.63], [-7.17, 10.78, 38.29], [-6.89, 7.97, 37.84], [-5.22, 16.77, 37.86], [-3.11, 4.75, 36.37], [-0.42, 2.36, 35.97], [-8.39, 11.87, 35.79], [-4.91, 6.35, 35.01], [-3.05, 14.84, 34.99], [0.45, 9.3, 34.2], [2.66, 7.35, 34.05], [-4.87, 16.46, 33.61], [-2.57, 4.27, 32.24], [-6.08, 7.37, 31.78], [-3.2, 7.35, 31.63], [-6.89, 10.68, 31.12], [2.25, 7.73, 29.08], [-4.93, 15.99, 29.67], [-7.54, 8.4, 29.38], [0.54, 9.7, 26.31], [-4.7, 8.54, 28.32], [-1.82, 3.41, 26.85], [0.26, 1.67, 29.17], [-5.91, 10.22, 26.52], [-9.37, 11.12, 26.23], [-4.61, 13.65, 38.29], [-4.34, 10.84, 37.84], [-7.78, 13.9, 37.86], [-0.56, 7.63, 36.37], [2.14, 5.24, 35.97], [-5.84, 14.75, 35.79], [-2.36, 9.22, 35.01], [-5.6, 11.96, 34.99], [-2.11, 6.43, 34.2], [0.11, 4.47, 34.05], [-7.42, 13.59, 33.61], [-0.01, 7.15, 32.24], [-3.52, 10.24, 31.78], [-0.65, 10.22, 31.63], [-4.12, 13.2, 31.44], [-0.17, 4.69, 29.11], [-7.06, 13.09, 29.57], [-4.71, 11.31, 29.14], [-1.53, 6.35, 27.02], [-2.01, 11.44, 28.41], [1.39, 6.16, 26.94], [-6.7, 15.6, 27.49], [-3.78, 13.29, 27.13], [0.82, 3.49, 25.71]], "largest_force_eV_per_A": 0.096}, "notes_on_the_results": {"warnings": ["Alone, the slab of Ge₂ON₂ has states deep in its gap, as a face that isn't fully reconstructed does. Its bare levels, the dipole and the work may therefore be far from a real surface's, and so may the line-up where the crystals hardly bond.", "HfTe₅ has few states at its Fermi level, which its faces, strain or doping can therefore move, and it's calculated without spin–orbit coupling.", "The joined cell has rearranged, moving an atom of Te in HfTe₅ by 2.6 Å, and another search could end elsewhere.", "The crystals have begun to react or mix, and the values include that. These atoms have lost at least half of their shortest bonds to their own crystal, and are bonded to the other: 1 Te of HfTe₅ (from Te to Ge).", "In the joined cell, through much of the slab of HfTe₅, some distances between neighbours have changed by about 0.3 Å beyond any strain, so it may no longer have the structure that is named."]}, "run_times": ["structure search with the learned potential PET-MAD and D3 (208 atoms): 874 s on 16 vCPUs (AMD EPYC).", "r²SCAN+rVV10 potentials and edges of a bulk crystal in our DFT code (10 atoms): 5 s on 16 vCPUs (AMD EPYC).", "HSE06 band edges of a bulk crystal in our DFT code (10 atoms): 33 s on 16 vCPUs (AMD EPYC).", "r²SCAN+rVV10 relaxation of a slab in our DFT code, 5 runs (48 to 208 atoms): 72 to 3,193 s each on 16 vCPUs (Intel Xeon).", "r²SCAN+rVV10 single point of a slab in our DFT code, 3 runs (160 to 208 atoms): 345 to 1,033 s each on 60 vCPUs (AMD EPYC, Intel Xeon).", "r²SCAN+rVV10 single point of a slab in our DFT code, 3 runs (48 to 160 atoms): 218 to 465 s each on 16 vCPUs (Intel Xeon)."]}